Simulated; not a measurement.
{"material": "P4/nmm ThOS(001) on Fd-3m MgAl₂O₄(100)", "family": "junctions of semiconductors and insulators", "design": {"substrate": "MgAl2O4", "film": "ThOS", "fit": 1}, "method": "One abrupt interface between two stoichiometric slabs in vacuum, at 0 K, with the film strained to the substrate. Indices are on the axes of each space group's standard setting. Each crystal was relaxed beforehand in r²SCAN+rVV10 in VASP. The learned potential PET-MAD ranked its faces and endings, and with D3 chose the arrangement, and but for magnetic metals and some other magnets set the film's thinning and inner displacements and each slab's far face, which DFT holds as they are. r²SCAN+rVV10 in our DFT code (PAW, 480 eV, dipole correction) relaxed up to 6 Å on each side of the interface, and the same atoms of each slab alone, for up to three pairs of endings. The values are those of the pair with the highest work of separation less the cost of its two cuts, which is the potential's less what the bare slabs gain in DFT. That pair's bare substrate is then looked up in a table, made once beforehand, of the slabs that this library's calculations relaxed for the same cut of that face. The lowest in the same cell and on the same k-mesh is taken, unless one on another mesh, or in a smaller cell that tiles this one, is clearly lower. Any with more paired anions is passed over. The table's slab is run as it stands, in this cell and on this k-mesh, and here it's 0.81 J/m² lower than the search's own. So the work of separation, the substrate's bare levels and the dipole are that slab's. The bare film is the search's own, and may not be its lowest. The field that carries the joined cell's band edges to the interface is still fitted with the search's own slab. Band edges are those of the unstrained bulk crystals in HSE06, plus any spin–orbit shift, lined up by the atoms' potentials in each slab's middle, and followed to the interface along any field there. The spin–orbit shifts of ThOS are from r²SCAN in VASP.", "check_against_measurements": {"summary": "The valence offsets were compared with published measurements on 103 pairs, whatever face was measured, and the conduction offsets on 40, many of them derived from measured gaps. They were 0.91 and 0.93 eV off (root mean square). Half of the valence offsets were within 0.38 eV, but 19 missed by over 1 eV, and the worst by 3.9 eV. Sorted afterwards, those with a face that is said to be made neutral by a partly filled plane, or with a warning of a field, did no better than predicting no change, and those with a gap of over 6 eV were about 1.2 eV off. The work and the dipole are unchecked. About a fifth of the library was added after this comparison: most of its magnets, ordered alloys and semimetals, every crystal of over 24 atoms, and those with Pr, Nd or a noble gas.", "properties": {"valence offset": {"bar": "missed, with a mean error in a change of 0.92 eV, against a bar of 0.35 and 1.76 for predicting no change", "least_change_taken_as_resolved": "0.95 eV"}, "conduction offset": {"bar": "missed, with a mean error in a change of 0.70 eV, against a bar of 0.35 and 1.42 for predicting no change", "least_change_taken_as_resolved": "0.95 eV"}}}, "known_limit": "Our DFT code often warns that a k-mesh, which is shifted off Γ, lacks the crystal's symmetry. For 107 bulk crystals with that warning, the HSE06 gaps were within 0.1 eV of VASP's. Its effect on the slabs is untested.", "warnings": ["Nothing tests how far the two crystals would react in time, or whether this interface could be grown. Other faces, endings or oxygen contents can give very different values."], "caution": "Some of these results are doubtful; see the notes after them.", "substrate": {"formula": "MgAl2O4", "space_group": "Fd-3m", "lattice_lengths_A": [8.062, 8.062, 8.062], "face": "(100)", "cells_in_the_ending": 1, "outer_planes_before_relaxing": "AlO₂, Mg at 1.1 Å, Al₂O₄ at 2.1 Å (the cut goes through a plane of Al₂O₄, and leaves it partly filled, with AlO₂)", "on_the_relaxed_bare_face": "each element's outermost atom lies at a depth of 0.0 Å for O, 1.0 Å for Al and 1.2 Å for Mg", "hse06_gap_eV": 7.27, "r2scan_rvv10_gap_without_spin_orbit_coupling_eV": 6.22, "spin_orbit_coupling_included": false, "bare_ionisation_energy_eV": 8.99, "bare_electron_affinity_eV": 1.72}, "film": {"formula": "ThOS", "space_group": "P4/nmm", "lattice_lengths_A": [3.967, 3.967, 6.753], "face": "(001)", "cells_in_the_ending": 1, "outer_planes_before_relaxing": "S, Th at 1.1 Å, O₂ at 2.4 Å", "on_the_relaxed_bare_face": "each element's outermost atom lies at a depth of 0.0 Å for S, 1.1 Å for Th and 2.4 Å for O", "note": "The lattice lengths are the unstrained crystal's, and the bare levels the strained film's.", "hse06_gap_eV": 1.85, "r2scan_rvv10_gap_without_spin_orbit_coupling_eV": 1.46, "spin_orbit_coupling_included": true, "bare_ionisation_energy_eV": 6.82, "bare_electron_affinity_eV": 4.97}, "fit": "2 cells of ThOS(001) on 1 of MgAl₂O₄(100), with [1-10] along [011], in 32.5 Å² and 111 atoms; the film is strained by +1.6% and +1.6% in the plane and −1.5% along its normal", "values": {"valence_offset_eV": null, "conduction_offset_eV": null, "work_of_separation_J_per_m2": null, "shortest_distance_across_A": null, "interface_dipole_eV": null, "alignment": null}, "standard_errors": {}, "definitions": {"valence_offset_eV": "The film's valence edge less the substrate's.", "conduction_offset_eV": "The film's conduction edge less the substrate's.", "work_of_separation_J_per_m2": "The energy to part the interface into two relaxed slabs, with the film still strained.", "shortest_distance_across_A": "The shortest distance between an atom of the substrate and one of the film.", "interface_dipole_eV": "How far joining raises the film's levels against the substrate's, from where a common vacuum level puts them."}, "search": ["MgAl₂O₄ ends, before relaxing and in one cell of its face, in AlO₂, Mg at 1.1 Å, Al₂O₄ at 2.1 Å (the cut goes through a plane of Al₂O₄, and leaves it partly filled, with AlO₂)", "ThOS ends, before relaxing and in one cell of its face, in S, Th at 1.1 Å, O₂ at 2.4 Å"], "other_endings": [], "bonding": null, "structure": {"cell_A": [[5.7, 0.0, 0.0], [0.0, 5.7, 0.0], [0.0, 0.0, 57.6]], "symbols": "O Al O Mg O O Al Al O O Mg O O Al Al O O Mg O O Al Al O O Mg O O Al Al O O Mg O O Al Al O O Mg O O Al Al O O Mg O O Al Al O O Mg O O Al Al O O Mg O Al O S Th O O Th S S Th O O Th S S Th O O Th S S Th O O Th S S Th O O Th S S Th O O Th S S Th O O Th S S Th O O Th S", "substrate_atoms": 63, "positions_from_the_learned_potential_A": [[1.28, 3.2, 6.54], [5.66, 3.94, 7.18], [4.09, 4.57, 7.09], [2.75, 3.1, 7.71], [5.61, 1.12, 8.79], [0.09, 4.37, 8.92], [4.18, 5.61, 8.83], [1.35, 0.05, 9.15], [2.71, 4.44, 9.16], [2.79, 1.27, 8.89], [0.01, 2.7, 9.96], [1.56, 0.08, 10.96], [4.09, 0.01, 10.84], [2.87, 1.45, 10.98], [2.83, 4.28, 11.0], [4.12, 2.85, 11.08], [1.57, 2.84, 11.1], [5.64, 5.7, 12.0], [2.85, 4.12, 12.89], [2.85, 1.58, 12.89], [1.43, 2.85, 13.0], [4.28, 2.85, 13.0], [0.0, 1.58, 13.11], [5.7, 4.12, 13.11], [2.85, -0.0, 14.01], [4.43, 2.85, 14.91], [1.27, 2.85, 14.91], [-0.0, 4.28, 15.02], [-0.0, 1.43, 15.02], [1.27, -0.0, 15.13], [4.43, -0.0, 15.13], [2.85, 2.85, 16.03], [5.7, 1.27, 16.93], [5.7, 4.43, 16.93], [4.28, -0.0, 17.03], [1.43, -0.0, 17.03], [2.85, 4.43, 17.14], [2.85, 1.27, 17.14], [5.7, 2.85, 18.04], [1.58, -0.0, 18.94], [4.12, -0.0, 18.94], [2.85, 1.43, 19.05], [2.85, 4.28, 19.05], [4.12, 2.85, 19.16], [1.58, 2.85, 19.16], [5.7, 5.65, 20.05], [2.85, 4.12, 20.97], [2.86, 1.58, 20.95], [1.43, 2.85, 21.06], [4.27, 2.86, 21.05], [5.7, 1.58, 21.1], [0.01, 4.09, 21.2], [2.92, 0.01, 22.08], [4.42, 2.78, 23.02], [1.26, 2.77, 22.98], [5.66, 4.22, 23.19], [5.66, 1.35, 22.91], [1.3, 0.03, 23.19], [4.53, 5.67, 23.1], [2.84, 2.67, 24.16], [0.34, 4.25, 25.03], [1.53, 5.6, 24.95], [2.75, 1.12, 25.25], [2.96, 1.2, 51.06], [0.12, 1.2, 49.95], [4.39, 2.62, 48.65], [4.39, 5.48, 48.65], [2.96, 1.2, 47.34], [0.11, 1.2, 46.27], [2.96, 1.2, 44.41], [0.11, 1.2, 43.34], [4.39, 2.62, 42.01], [4.39, 5.47, 42.02], [2.96, 1.2, 40.69], [0.11, 1.2, 39.62], [2.96, 1.2, 37.76], [0.11, 1.2, 36.68], [4.39, 2.62, 35.36], [4.39, 5.47, 35.36], [2.96, 1.2, 34.04], [0.11, 1.2, 32.96], [2.96, 1.2, 31.1], [0.12, 1.19, 30.03], [4.4, 2.64, 28.71], [4.39, 5.45, 28.73], [2.97, 1.22, 27.48], [0.06, 1.21, 26.29], [0.11, 4.05, 51.06], [2.97, 4.05, 49.95], [1.54, 5.47, 48.65], [1.54, 2.63, 48.65], [0.11, 4.05, 47.34], [2.96, 4.05, 46.27], [0.11, 4.05, 44.41], [2.96, 4.05, 43.34], [1.54, 5.47, 42.01], [1.54, 2.62, 42.02], [0.11, 4.05, 40.69], [2.96, 4.05, 39.62], [0.11, 4.05, 37.76], [2.96, 4.05, 36.68], [1.54, 5.47, 35.36], [1.54, 2.62, 35.36], [0.11, 4.05, 34.04], [2.96, 4.05, 32.96], [0.11, 4.05, 31.1], [2.96, 4.05, 30.05], [1.53, 5.46, 28.71], [1.53, 2.64, 28.73], [0.1, 4.03, 27.36], [2.98, 4.07, 26.25]], "relaxed_positions_A": [[1.28, 3.2, 6.54], [5.66, 3.94, 7.18], [4.09, 4.57, 7.09], [2.75, 3.1, 7.71], [5.61, 1.12, 8.79], [0.09, 4.37, 8.92], [4.18, 5.61, 8.83], [1.35, 0.05, 9.15], [2.71, 4.44, 9.16], [2.79, 1.27, 8.89], [0.01, 2.7, 9.96], [1.56, 0.08, 10.96], [4.09, 0.01, 10.84], [2.87, 1.45, 10.98], [2.83, 4.28, 11.0], [4.12, 2.85, 11.08], [1.57, 2.84, 11.1], [5.64, 5.7, 12.0], [2.85, 4.12, 12.89], [2.85, 1.58, 12.89], [1.43, 2.85, 13.0], [4.28, 2.85, 13.0], [0.0, 1.58, 13.11], [5.7, 4.12, 13.11], [2.85, 0.0, 14.01], [4.43, 2.85, 14.91], [1.27, 2.85, 14.91], [0.0, 4.28, 15.02], [0.0, 1.43, 15.02], [1.27, 0.0, 15.13], [4.43, 0.0, 15.13], [2.85, 2.85, 16.03], [5.7, 1.27, 16.93], [5.7, 4.43, 16.93], [4.28, 0.0, 17.03], [1.43, 0.0, 17.03], [2.85, 4.43, 17.14], [2.85, 1.27, 17.14], [5.7, 2.85, 18.04], [1.58, 0.0, 18.94], [4.12, 0.0, 18.94], [2.85, 1.43, 19.05], [2.85, 4.28, 19.05], [4.12, 2.85, 19.16], [1.58, 2.85, 19.16], [5.7, 5.65, 20.06], [2.85, 4.12, 20.97], [2.86, 1.58, 20.96], [1.43, 2.85, 21.07], [4.27, 2.86, 21.06], [5.7, 1.57, 21.11], [0.01, 4.08, 21.2], [2.92, 0.0, 22.09], [4.42, 2.78, 23.02], [1.26, 2.76, 22.99], [5.65, 4.22, 23.2], [5.66, 1.35, 22.92], [1.3, 0.02, 23.2], [4.53, 5.67, 23.11], [2.83, 2.68, 24.17], [0.33, 4.25, 25.05], [1.52, 5.61, 24.96], [2.75, 1.12, 25.26], [2.96, 1.21, 51.09], [0.11, 1.21, 49.98], [4.39, 2.63, 48.68], [4.39, 5.48, 48.68], [2.96, 1.21, 47.37], [0.11, 1.21, 46.3], [2.96, 1.21, 44.44], [0.11, 1.21, 43.37], [4.39, 2.63, 42.04], [4.39, 5.48, 42.05], [2.96, 1.21, 40.72], [0.11, 1.21, 39.65], [2.96, 1.21, 37.79], [0.11, 1.21, 36.71], [4.39, 2.63, 35.39], [4.39, 5.48, 35.39], [2.96, 1.21, 34.07], [0.11, 1.21, 32.99], [2.96, 1.21, 31.13], [0.12, 1.2, 30.06], [4.39, 2.65, 28.73], [4.39, 5.47, 28.75], [2.97, 1.22, 27.48], [0.06, 1.23, 26.29], [0.11, 4.06, 51.09], [2.96, 4.06, 49.98], [1.54, 5.48, 48.68], [1.54, 2.63, 48.68], [0.11, 4.06, 47.37], [2.96, 4.06, 46.3], [0.11, 4.06, 44.44], [2.96, 4.06, 43.37], [1.54, 5.48, 42.04], [1.54, 2.63, 42.05], [0.11, 4.06, 40.72], [2.96, 4.06, 39.65], [0.11, 4.06, 37.79], [2.96, 4.06, 36.71], [1.54, 5.48, 35.39], [1.54, 2.63, 35.39], [0.11, 4.06, 34.07], [2.96, 4.06, 32.99], [0.11, 4.06, 31.13], [2.96, 4.06, 30.08], [1.53, 5.47, 28.74], [1.53, 2.65, 28.75], [0.1, 4.05, 27.37], [2.98, 4.08, 26.25]], "largest_force_eV_per_A": 0.056}, "notes_on_the_results": {"warnings": ["MgAl₂O₄'s bare levels, and so the dipole, are those of its partly filled plane, and may be far from a real surface's. So may the line-up, where the crystals hardly bond.", "Alone, the slab of MgAl₂O₄ has rearranged, moving an atom of O by 2.8 Å. Its bare levels are that slab's, and the work is measured against it.", "The method joins the film to the table's slab again only where under 0.5 J/m² of work is left, so this joined cell is the search's own, and may not be the lowest. A lower one would have a higher work, and could have another line-up and dipole.", "The comparison with measurements had each search's own bare slabs and joined cell, so it doesn't test a work that is found this way."], "why_null": "Values of valence_offset_eV, conduction_offset_eV, work_of_separation_J_per_m2, shortest_distance_across_A, interface_dipole_eV, alignment and bonding that aren't known to be sound are left out."}, "run_times": ["structure search with the learned potential PET-MAD and D3 (111 atoms): 266 s on 16 vCPUs (AMD EPYC).", "r²SCAN+rVV10 potentials and edges of a bulk crystal in our DFT code, 2 runs (6 to 14 atoms): 4 to 9 s each on 16 vCPUs (AMD EPYC, Intel Xeon).", "HSE06 band edges of a bulk crystal in our DFT code, 2 runs (6 to 14 atoms): 6 to 11 s each on 16 vCPUs (AMD EPYC, Intel Xeon).", "r²SCAN+rVV10 relaxation of a slab in our DFT code, 3 runs (48 to 111 atoms): 93 to 314 s each on 16 vCPUs (Intel Xeon).", "r²SCAN+rVV10 single point of a slab in our DFT code, 3 runs (48 to 111 atoms): 31 to 107 s each on 16 vCPUs (Intel Xeon).", "r²SCAN+rVV10 single point of the table's slab in our DFT code (63 atoms): 21 s on 16 vCPUs (AMD EPYC).", "HSE06 band edges of MgAl₂O₄, at listed points and over the zone, in our DFT code (14 atoms): 17 s on 16 vCPUs (AMD EPYC).", "HSE06 band edges of ThOS, at listed points and over the zone, in our DFT code (6 atoms): 12 s on 16 vCPUs (AMD EPYC)."]}